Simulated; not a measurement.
{"formula": "CaBi2O6", "space_group": "P4_2/mnm", "property": "band gap", "method": {"name": "HSE06, without phonons or spin–orbit coupling, but for the values that name the coupling", "program": "dft"}, "notes": ["The change that spin–orbit coupling makes to the gap is from HSE06 made self-consistent with it.", "In our tests on 16 gaps under 4 eV, HSE06 with the coupling was 0.2 eV narrower than measured on average, and it can be 1 eV narrower in an ionic crystal.", "The remaining notes are on the crystal's structure and ground state.", "The ground state's two gaps alone don't show whether spin–orbit coupling has inverted the bands."], "structure": {"cell": {"a": 5.013, "c": 10.111}, "sites": [["Ca", "2a", 0, 0, 0], ["Bi", "4e", 0, 0, 0.3328], ["O", "4f", 0.3178, 0.3178, 0], ["O", "8j", 0.2979, 0.2979, 0.3214]], "relaxed_in": "r²SCAN", "starting_structure": "a guess, made by putting other elements into another crystal's structure, and relaxing or resizing it with learned potentials"}, "values": {"band_gap_eV": 0.94, "gap_type": "direct", "valence_top_at": "Γ", "conduction_bottom_at": "Γ", "least_direct_gap_eV": 0.94, "band_gap_with_spin_orbit_eV": 0.99, "least_direct_gap_with_spin_orbit_eV": 0.99}, "ground_state": {"method": "r²SCAN", "program": "dft", "energy_above_hull_meV_per_atom": 55, "band_gap_eV": 0.09, "band_gap_with_spin_orbit_eV": 0.12, "magnetic_order": "none"}, "notes_on_the_results": {"notes": ["The remaining notes are on the crystal's structure and ground state.", "Another structure of this formula, one built by analogy with a form of SrBi₂O₆, in space group P-31m, lies 27 meV per atom below the crystal."], "on_the_method": {"known_error": "In our tests on 27 semiconductors to which it gave under 1 eV, HSE06 missed the measured gap by 0.2 eV on average."}}, "run_times": {"this_property": ["HSE06 single point, 2 runs (18 atoms): 14 s (32 k-points) and 18 s (64 k-points) on 16 vCPUs (AMD EPYC).", "HSE06 single point with band energies, 4 runs (18 atoms): from 28 s (32 k-points, bands at 3 k-points) to 40 s (75 k-points, bands at 4 k-points) on 16 vCPUs (AMD EPYC), summing to 2.4 min.", "HSE06+SOC single point (18 atoms, 75 k-points): 3.2 min on 16 vCPUs (AMD EPYC).", "HSE06+SOC single point with band energies (18 atoms, 75 k-points, bands at 5 k-points): 3.8 min on 32 vCPUs (AMD EPYC).", "Together these used 3.7 vCPU-hours."]}}